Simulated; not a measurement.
{"property": "nucleation of a metal on a surface: a small cluster, flat against heaped", "metal": "Al", "atoms": 2, "substrate": "Ti(0001)", "series": ["Al clusters on Ti(0001), by the number of atoms", "Clusters of 2 atoms on Ti(0001), by the metal", "Clusters of 2 Al atoms, by the substrate"], "slab": "The slab was cut from the bulk crystal, and its lowest 32 atoms are held. Its cell has 64 atoms.", "method": "Plane-wave PAW DFT, with a dipole correction, a 3×3 k-mesh and 0.15 eV of Gaussian smearing, from which the energies are extrapolated to none. PBEsol (cutoff 420 eV) chose the structures. r²SCAN+rVV10 (450 eV) and RPBE (420 eV) relaxed those again wherever they give a value, with no wider search. Each of these has its own lattice constant, with r²SCAN+rVV10's c/a. In the DFT code each final energy had a search for lower electronic states with collinear spins, which doesn't try every magnetic order. There is no spin–orbit, zero-point or thermal term, and no vibrations were calculated. The free atom is in each method's lowest state, which needn't be the real atom's.", "search": "The learned potentials PET-MAD-S v1.6.0 and PET-OMat-S v1.0.0 (with D3) relaxed 200 random, grown and altered starts, and any that split or came within 4.3 Å of its periodic image was dropped. PBEsol at 420 eV on a 2×2 k-mesh shifted off Γ began to relax 4 of their low structures, and went on with 4, of which 2 had the full settings. A potential also chose some of the relaxations' steps, but every structure here ends on DFT's own forces (at most 0.06 eV/Å, or 0.08 in the other relaxed methods).", "definitions": "A cluster is heaped if an atom sits on top of others, or stands over 1.2 Å above one and clearly further from the slab, so an upright one counts. Any other is called flat, and can be tilted, puckered or even three-dimensional. Either may be a saddle. One under which a bond of the slab has parted counts apart, as reacted. Reactions, alloying and defects weren't searched for. But for their difference, the energies are of the lower of flat and heaped, and a positive binding is a gain.", "known_errors": "This method missed our own marks against measurements. In r²SCAN+rVV10, dimers' binding on metals had a median error of 47% (0.09 eV; always guessing the measured median gives 34%), too strong in 6 of 14, with the right sign in 10 of 11 changes over 0.1 eV. Lone atoms' binding, nearly all on metals, had a median error of 26% (0.53 eV; always guessing the measured median gives 15%), too strong in 21 of 26, with the right sign in 48 of 62 changes over 0.1 eV. Whether the flat cluster of six is the lower gave the observed wetting in 50 of 59 pairs, and wrongly said 'wets' in 9 and 'does not wet' in 0, while guessing that metals alone are wetted gets 50. No nitride, silica or passivated face was among these. A search of twice the effort from another seed, on 25 random pairs of this sort, ended over 0.1 eV lower for 8 of 129 structures and as much higher for 1 (by at most 1.2 eV, or 11% of that one's binding against free atoms). It found 6 forms that the first hadn't, and missed 3. With a denser mesh (and a metal one layer thicker) or a wider sheet, the binding per atom of 12 clusters of four against free atoms moved by at most 0.09 eV (2%). Heaped less flat moved by at most 0.11 eV (10% of its mean size), but for one case whose new search missed the lowest heap, by 2.0 eV.", "doubts": ["Some of these results are doubtful; see the notes after them."], "energies_eV": {"binding per atom, against lone adatoms": {"PBEsol": 0.13, "r²SCAN+rVV10": 0.17, "RPBE": 0.08}, "binding of the last atom, against a lone adatom": {"PBEsol": 0.27, "r²SCAN+rVV10": 0.34, "RPBE": 0.17}, "energy per atom over the bulk metal": {"PBEsol": -0.25, "r²SCAN+rVV10": -0.09, "RPBE": -0.18}, "binding per atom, against free atoms": {"PBEsol": 4.06, "r²SCAN+rVV10": 3.83, "RPBE": 3.34}}, "agreement_on_the_sign": {"binding per atom, against lone adatoms": "all 3 methods agree"}, "forms_not_found": {"heaped": "The potentials' search gave no heaped structure, so DFT tried none."}, "structures_in_PBEsol": {"surface_cell_ang": [[11.6, 0.0], [5.8, 10.05]], "flat": {"shape": "a line", "raised_atoms": 0, "distances_between_neighbours_ang": [2.81], "each_atom's_nearest_in_the_slab_ang": ["Ti 2.51, Ti 2.76, Ti 2.76", "Ti 2.56, Ti 2.72, Ti 2.72"], "heights_over_the_clean_slab's_highest_atom_but_H_ang": [1.92, 2.02], "largest_move_of_a_slab_atom_but_H_ang": 0.36, "atoms'_Hirshfeld_moments_muB": [0.0, 0.0], "moment_of_the_cell_muB": 14.4, "work_function_eV": 4.29, "binding_within_the_cluster_lifted_off_and_frozen_eV": 1.74, "binding_of_that_frozen_cluster_to_the_slab_eV": 6.37, "distance_to_its_periodic_image_ang": 9.3, "atoms_from_its_middle_ang": ["Al -1.22 0.70 -0.05", "Al 1.22 -0.70 0.05"], "nearest_slab_atoms_ang": ["Ti -2.16 1.25 -2.32", "Ti 2.31 -1.33 -2.17", "Ti -0.60 -1.25 -1.90", "Ti 0.79 1.15 -1.90", "Ti -3.40 -1.20 -1.82", "Ti -0.66 3.55 -1.82"]}}, "lone_adatom": {"binding_against_the_free_atom_eV": {"PBEsol": 3.92, "r²SCAN+rVV10": 3.66, "RPBE": 3.26}, "in_PBEsol": {"each_atom's_nearest_in_the_slab_ang": ["Ti 2.60, Ti 2.67, Ti 2.67"], "heights_over_the_clean_slab's_highest_atom_but_H_ang": [1.96], "largest_move_of_a_slab_atom_but_H_ang": 0.18, "atoms'_Hirshfeld_moments_muB": [0.0], "moment_of_the_cell_muB": 14.7, "work_function_eV": 4.37}}, "free_atom's_unpaired_electrons": {"PBEsol": 1.0, "r²SCAN+rVV10": 1.0, "RPBE": 1.0}, "bulk_metal_cohesive_energy_eV": {"PBEsol": 3.81, "r²SCAN+rVV10": 3.74, "RPBE": 3.16}, "clean_slab_in_PBEsol": {"work_function_eV": 4.47}, "notes_on_the_results": {"doubts": ["The program questioned the state or energy of the lone adatom in PBEsol (unconfirmed_state), the flat cluster in PBEsol (unconfirmed_state) and the clean slab in PBEsol (unconfirmed_state).", "The clean slab is magnetic in PBEsol, r²SCAN+rVV10 and RPBE, which may be an artefact, and the energies there include whatever of that magnetism the metal quenches."]}, "run_times": ["search for a cluster's structures on the learned potential PET-MAD-S v1.6.0, 2 runs (65 to 66 atoms): 103 to 264 s each on 8 vCPUs (Intel Xeon).", "search for a cluster's structures on the learned potential PET-OMat-S v1.0.0, 2 runs (65 to 66 atoms): 87 to 176 s each on 8 vCPUs (Intel Xeon).", "PBEsol points of a first look at a cluster (first steps chosen on PET-MAD-S v1.6.0, corrected to them), in the DFT code, 2 runs (65 to 66 atoms): 150 to 224 s each on 8 vCPUs (AMD EPYC).", "PBEsol points of a first look at a cluster (first steps chosen on PET-OMat-S v1.0.0, corrected to them), in the DFT code, 6 runs (65 to 66 atoms): 146 to 352 s each on 8 vCPUs (AMD EPYC, Intel Xeon).", "PBEsol points that relax a cluster (first steps chosen on PET-OMat-S v1.0.0, corrected to them), in the DFT code (66 atoms): 168 s on 8 vCPUs (AMD EPYC).", "PBEsol points that relax a cluster (first steps chosen on PET-MAD-S v1.6.0, corrected to them), in the DFT code (66 atoms): 498 s on 8 vCPUs (Intel Xeon).", "PBEsol points that relax a cluster, with the search for lower states (first steps chosen on PET-OMat-S v1.0.0, corrected to them), in the DFT code, 4 runs (65 to 66 atoms): 3,056 to 6,824 s each on 16 vCPUs (Intel Xeon).", "r²SCAN+rVV10 points that relax a cluster, with the search for lower states (first steps chosen on PET-OMat-S v1.0.0, corrected to them), in the DFT code, 2 runs (65 to 66 atoms): 1,327 to 1,431 s each on 16 vCPUs (AMD EPYC 9755).", "RPBE points that relax a cluster, with the search for lower states (first steps chosen on PET-OMat-S v1.0.0, corrected to them), in the DFT code, 2 runs (65 to 66 atoms): 352 to 445 s each on 16 vCPUs (AMD EPYC).", "PBEsol single points of a cluster lifted off its slab, with the search for lower states, in the DFT code (2 atoms): 68 s on 8 vCPUs (Intel Xeon).", "r²SCAN+rVV10 relaxation of a bulk metal in the DFT code, 2 runs (1 to 2 atoms): 7 to 12 s each on 8 vCPUs (AMD EPYC).", "r²SCAN+rVV10 relaxation of a clean slab (64 atoms): 1,666 s on 16 vCPUs (AMD EPYC).", "PBEsol relaxation of a bulk metal in the DFT code, 2 runs (1 to 2 atoms): 5 to 9 s each on 8 vCPUs (AMD EPYC).", "PBEsol relaxation of a clean slab, 2 runs (64 atoms): 190 to 1,103 s each on 16 vCPUs (AMD EPYC).", "test of whether clusters break a slab's bonds, on the learned potential PET-MAD-S v1.6.0 (68 atoms): 178 s on 4 vCPUs (AMD EPYC).", "test of whether clusters break a slab's bonds, on the learned potential PET-OMat-S v1.0.0 (68 atoms): 96 s on 4 vCPUs (AMD EPYC).", "RPBE relaxation of a bulk metal in the DFT code, 2 runs (1 to 2 atoms): 6 to 9 s each on 8 vCPUs (AMD EPYC).", "RPBE relaxation of a clean slab, 2 runs (64 atoms): 91 to 288 s each on 16 vCPUs (AMD EPYC).", "PBEsol single point of a clean slab, with the search for lower states, in the DFT code (64 atoms): 1,028 s on 16 vCPUs (AMD EPYC).", "PBEsol states of a free atom in the DFT code (1 atoms): 65 s on 8 vCPUs (AMD EPYC).", "r²SCAN+rVV10 single point of a clean slab, with the search for lower states, in the DFT code (64 atoms): 422 s on 16 vCPUs (AMD EPYC).", "r²SCAN+rVV10 states of a free atom in the DFT code (1 atoms): 222 s on 8 vCPUs (AMD EPYC).", "RPBE single point of a clean slab, with the search for lower states, in the DFT code (64 atoms): 314 s on 16 vCPUs (AMD EPYC).", "RPBE states of a free atom in the DFT code (1 atoms): 41 s on 8 vCPUs (AMD EPYC)."]}